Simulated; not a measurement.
{"series": "Pairs of C on a site of O with a defect on a site of O in polar Hf0.5Zr0.5O2 with its cations ordered, at the charge -2", "what_changes": "the partner", "about": "These values are gathered from the members' own records, and the series may have further members that aren't given here. A pair of members is compared in the methods that have both. The methods disagree on it if two put it in opposite orders, each by more than any stated margin, and it's otherwise too close to tell if one is within that margin. Signs are counted likewise. A percentage is null where the mean size is within the margin. Agreement between methods doesn't show that they're right.", "quantities": [{"quantity": "the relaxation volume with the Fermi level tied to the valence band's edge, in Å³", "methods_and_checks": ["Plane-wave PAW DFT, from supercells' stresses, with each method on its own lattice. Against measurements, and as a share of their mean size, HSE06 missed the volumes of 12 dopants in Si, Ge, GaAs and diamond by 20% on average, the pressure shifts of 16 levels in Si, Ge, GaAs and InP by 19%, and the traceless dipoles of 6 defects in Si and diamond by 26%, with every clear sign right. Most of those levels' shifts are largely the band's own. No other host was checked, and so no oxide or nitride."], "members": [{"member": "C on a site of O", "HSE06": 6.8, "DD-r²SCAN": 7.1, "r²SCAN": 7.1}, {"member": "F on a site of O", "HSE06": 10.0, "DD-r²SCAN": 10.6, "r²SCAN": 10.1}, {"member": "a vacancy of O", "HSE06": 5.8, "DD-r²SCAN": 6.2, "r²SCAN": 6.0}], "agreement": {"margin": 0.7, "all methods": {"on_each_member's_sign": {"agree": 3, "disagree": 0}, "on_each_pair's_order": {"agree": 3, "disagree": 0}}, "DD-r²SCAN against HSE06": {"on_each_member's_sign": {"agree": 3, "disagree": 0}, "on_each_pair's_order": {"agree": 3, "disagree": 0}, "mean_difference": 0.433, "mean_absolute_difference_as_percent_of_the_mean_size": 5.8, "mean_absolute_difference_in_changes_between_members_as_percent_of_their_mean_size": 7.1}, "r²SCAN against HSE06": {"on_each_member's_sign": {"agree": 3, "disagree": 0}, "on_each_pair's_order": {"agree": 3, "disagree": 0}, "mean_difference": 0.2, "mean_absolute_difference_as_percent_of_the_mean_size": 2.7, "mean_absolute_difference_in_changes_between_members_as_percent_of_their_mean_size": 4.8}}}]}